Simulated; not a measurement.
{"material": "R3m InSe(0001) on P2₁3 RuSi(100)", "family": "junctions of semiconductors and insulators", "design": {"substrate": "RuSi", "film": "InSe R3m", "fit": 1}, "method": "One abrupt interface between two stoichiometric slabs in vacuum, at 0 K, with the film strained to the substrate. Indices are on the axes of each space group's standard setting. Each crystal was relaxed beforehand in r²SCAN+rVV10 in VASP. The learned potential PET-MAD ranked its faces and endings, and with D3 chose the arrangement, and but for magnetic metals and some other magnets set the film's thinning and inner displacements and each slab's far face, which DFT holds as they are. r²SCAN+rVV10 in our DFT code (PAW, 480 eV, dipole correction) relaxed up to 6 Å on each side of the interface, and the same atoms of each slab alone, for up to three pairs of endings. The values are those of the pair with the highest work of separation less the cost of its two cuts, which is the potential's less what the bare slabs gain in DFT. Band edges are those of the unstrained bulk crystals in HSE06, plus any spin–orbit shift from r²SCAN in VASP, lined up by the atoms' potentials in each slab's middle, and followed to the interface along any field there.", "check_against_measurements": {"summary": "The valence offsets were compared with published measurements on 103 pairs, whatever face was measured, and the conduction offsets on 40, many of them derived from measured gaps. They were 0.91 and 0.93 eV off (root mean square). Half of the valence offsets were within 0.38 eV, but 19 missed by over 1 eV, and the worst by 3.9 eV. Sorted afterwards, those with a face that is said to be made neutral by a partly filled plane, or with a warning of a field, did no better than predicting no change, and those with a gap of over 6 eV were about 1.2 eV off. The work and the dipole are unchecked. About a fifth of the library was added after this comparison: most of its magnets, ordered alloys and semimetals, every crystal of over 24 atoms, and those with Pr, Nd or a noble gas.", "properties": {"valence offset": {"bar": "missed, with a mean error in a change of 0.92 eV, against a bar of 0.35 and 1.76 for predicting no change", "least_change_taken_as_resolved": "0.95 eV"}, "conduction offset": {"bar": "missed, with a mean error in a change of 0.70 eV, against a bar of 0.35 and 1.42 for predicting no change", "least_change_taken_as_resolved": "0.95 eV"}}}, "known_limit": "Our DFT code often warns that a k-mesh, which is shifted off Γ, lacks the crystal's symmetry. For 107 bulk crystals with that warning, the HSE06 gaps were within 0.1 eV of VASP's. Its effect on the slabs is untested.", "warnings": ["Nothing tests how far the two crystals would react in time, or whether this interface could be grown. Other faces, endings or oxygen contents can give very different values."], "caution": "Some of these results are doubtful; see the notes after them.", "substrate": {"formula": "RuSi", "space_group": "P2_13", "lattice_lengths_A": [4.701, 4.701, 4.701], "face": "(100)", "cells_in_the_ending": 1, "outer_planes_before_relaxing": "RuSi, RuSi at 1.1 Å, RuSi at 2.4 Å", "on_the_relaxed_bare_face": "each element's outermost atom lies at a depth of 0.0 Å for Ru and 0.1 Å for Si", "hse06_gap_eV": 0.7, "r2scan_rvv10_gap_without_spin_orbit_coupling_eV": 0.3, "spin_orbit_coupling_included": true, "bare_ionisation_energy_eV": 4.98, "bare_electron_affinity_eV": 4.28}, "film": {"formula": "InSe", "space_group": "R3m", "lattice_lengths_A": [4.022, 4.022, 25.297], "face": "(0001)", "cells_in_the_ending": 1, "outer_planes_before_relaxing": "Se, In at 1.3 Å", "on_the_relaxed_bare_face": "each element's outermost atom lies at a depth of 0.0 Å for Se and 1.3 Å for In", "note": "The lattice lengths are the unstrained crystal's, and the bare levels the strained film's.", "hse06_gap_eV": 1.12, "r2scan_rvv10_gap_without_spin_orbit_coupling_eV": 0.8, "spin_orbit_coupling_included": true, "bare_ionisation_energy_eV": 5.63, "bare_electron_affinity_eV": 4.51}, "fit": "5 cells of InSe(0001) on 3 of RuSi(100), with [10-10] along [011], in 66.3 Å² and 180 atoms; the film is strained by −0.8% and −4.6% in the plane and +1.9% along its normal", "values": {"valence_offset_eV": -0.79, "conduction_offset_eV": -0.37, "work_of_separation_J_per_m2": 0.78, "shortest_distance_across_A": 2.47, "interface_dipole_eV": -0.14, "alignment": "staggered (type II), with the lower conduction edge in InSe and the higher valence edge in RuSi"}, "standard_errors": {"valence_offset_eV": 0.2, "conduction_offset_eV": 0.2, "interface_dipole_eV": 0.2}, "definitions": {"valence_offset_eV": "The film's valence edge less the substrate's.", "conduction_offset_eV": "The film's conduction edge less the substrate's.", "work_of_separation_J_per_m2": "The energy to part the interface into two relaxed slabs, with the film still strained.", "shortest_distance_across_A": "The shortest distance between an atom of the substrate and one of the film.", "interface_dipole_eV": "How far joining raises the film's levels against the substrate's, from where a common vacuum level puts them.", "standard_errors": "Rough allowances for tied endings, a field in a slab, charge in r²SCAN's bands or a semimetal's gap on the k-mesh. They aren't statistical, and leave out the method's own error."}, "search": ["the learned potential PET-MAD, with D3's dispersion, relaxed 32 placings, and has a work of separation of 0.96 J/m² for this one", "RuSi ends, before relaxing and in one cell of its face, in RuSi, RuSi at 1.1 Å, RuSi at 2.4 Å", "InSe ends, before relaxing and in one cell of its face, in Se, In at 1.3 Å"], "other_endings": [], "bonding": "shortest distance across 2.47 Å (Se–Ru, the film's atom first); contacts within 1.17 times their covalent radii and 0.7 Å of both atoms' shortest: Se–Ru 4.5 per nm² at 2.47–2.70 Å", "structure": {"cell_A": [[4.701, 4.701, 0.0], [-9.402, 4.701, 0.0], [0.0, 0.0, 60.48]], "symbols": "Ru Si Si Ru Ru Si Si Ru Ru Si Si Ru Ru Si Si Ru Ru Si Si Ru Ru Si Si Ru Ru Si Si Ru Ru Si Si Ru Ru Si Si Ru Ru Si Si Ru Ru Si Si Ru Ru Si Si Ru Ru Si Si Ru Ru Si Si Ru Ru Si Si Ru Ru Si Si Ru Ru Si Si Ru Ru Si Si Ru Ru Si Si Ru Ru Si Si Ru Ru Si Si Ru Ru Si Si Ru Ru Si Si Ru Ru Si Si Ru Ru Si Si Ru Ru Si Si Ru Ru Si Si Ru Ru Si Si Ru Ru Si Si Ru Ru Si Si Ru Se In In Se Se In In Se Se In In Se Se In In Se Se In In Se Se In In Se Se In In Se Se In In Se Se In In Se Se In In Se Se In In Se Se In In Se Se In In Se Se In In Se Se In In Se", "substrate_atoms": 120, "positions_from_the_learned_potential_A": [[-4.21, 6.71, 6.82], [-1.82, 7.5, 6.85], [-4.28, 9.04, 7.55], [-1.85, 5.18, 7.7], [-2.86, 7.62, 9.03], [-0.42, 6.64, 9.04], [-2.75, 5.13, 9.91], [-5.25, 4.15, 10.05], [-4.15, 6.49, 11.27], [-1.93, 7.47, 11.43], [-4.29, 8.99, 12.25], [-1.79, 5.27, 12.4], [-2.92, 7.62, 13.62], [-0.41, 6.64, 13.77], [-2.76, 5.11, 14.6], [-5.27, 4.14, 14.75], [-4.14, 6.49, 15.97], [-1.94, 7.46, 16.12], [-4.29, 8.99, 16.95], [-1.79, 5.27, 17.1], [-2.92, 7.62, 18.32], [-0.41, 6.64, 18.47], [-2.76, 5.11, 19.3], [-5.27, 4.14, 19.45], [-4.14, 6.49, 20.67], [-1.94, 7.46, 20.82], [-4.29, 8.99, 21.65], [-1.79, 5.27, 21.8], [-2.92, 7.62, 23.02], [-0.41, 6.64, 23.17], [-2.77, 5.11, 23.98], [-5.25, 4.14, 24.13], [-4.16, 6.49, 25.35], [-1.96, 7.5, 25.46], [-4.28, 9.01, 26.42], [-1.83, 5.28, 26.33], [-2.85, 7.54, 27.66], [-0.45, 6.72, 27.86], [-2.97, 5.2, 28.44], [-5.23, 4.35, 28.65], [0.49, 2.01, 6.82], [-6.52, 7.5, 6.85], [0.42, 4.34, 7.55], [-6.55, 5.18, 7.7], [1.84, 2.91, 9.03], [-5.13, 6.64, 9.04], [-7.45, 5.13, 9.91], [-5.25, 8.85, 10.05], [0.55, 1.79, 11.27], [-6.64, 7.47, 11.43], [0.41, 4.29, 12.25], [-6.49, 5.27, 12.4], [1.79, 2.92, 13.62], [-5.11, 6.64, 13.77], [-7.46, 5.11, 14.6], [4.14, 4.14, 14.75], [0.56, 1.79, 15.97], [2.76, 2.76, 16.12], [0.41, 4.29, 16.95], [-6.49, 5.27, 17.1], [1.79, 2.92, 18.32], [-5.11, 6.64, 18.47], [-7.46, 5.11, 19.3], [4.14, 4.14, 19.45], [0.56, 1.79, 20.67], [2.76, 2.76, 20.82], [0.41, 4.29, 21.65], [-6.49, 5.27, 21.8], [1.79, 2.92, 23.02], [-5.11, 6.64, 23.17], [-7.48, 5.13, 23.99], [4.15, 4.15, 24.17], [0.54, 1.82, 25.39], [2.73, 2.83, 25.56], [0.39, 4.25, 26.37], [-6.53, 5.31, 26.38], [1.82, 2.87, 27.8], [-5.13, 6.69, 27.87], [-7.54, 5.17, 28.54], [-5.08, 9.01, 28.78], [0.49, 6.71, 6.82], [-1.82, 2.8, 6.85], [-4.28, 4.34, 7.55], [2.85, 5.18, 7.7], [-2.86, 2.91, 9.03], [-0.42, 1.94, 9.04], [1.95, 5.13, 9.91], [-0.55, 4.15, 10.05], [0.55, 6.49, 11.27], [-1.93, 2.77, 11.43], [-4.29, 4.29, 12.25], [2.92, 5.27, 12.4], [-2.92, 2.92, 13.62], [-0.41, 1.94, 13.77], [1.94, 5.11, 14.6], [-0.56, 4.14, 14.75], [0.56, 6.49, 15.97], [-1.94, 2.76, 16.12], [-4.29, 4.29, 16.95], [2.92, 5.27, 17.1], [-2.92, 2.92, 18.32], [-0.41, 1.94, 18.47], [1.94, 5.11, 19.3], [-0.56, 4.14, 19.45], [0.56, 6.49, 20.67], [-1.94, 2.76, 20.82], [-4.29, 4.29, 21.65], [2.92, 5.27, 21.8], [-2.92, 2.92, 23.02], [-0.41, 1.94, 23.17], [1.95, 5.11, 23.99], [-0.55, 4.13, 24.12], [0.57, 6.47, 25.36], [-1.94, 2.76, 25.49], [-4.3, 4.27, 26.35], [2.9, 5.26, 26.49], [-2.87, 2.85, 27.68], [-0.43, 2.02, 27.91], [1.59, 5.25, 28.48], [-0.64, 4.43, 28.67], [-2.66, 3.41, 53.66], [-0.49, 2.76, 52.33], [-0.5, 2.76, 49.55], [-1.73, 7.17, 48.22], [-0.48, 2.78, 45.06], [-1.13, 4.95, 43.74], [-1.13, 4.95, 40.95], [-0.48, 2.78, 39.63], [-1.1, 4.97, 36.47], [1.07, 4.32, 35.18], [0.21, 0.57, 32.39], [-0.98, 4.83, 31.07], [-5.48, 6.23, 53.66], [-3.32, 5.58, 52.33], [-3.32, 5.58, 49.55], [0.15, 0.59, 48.22], [-3.3, 5.6, 45.06], [-3.95, 7.77, 43.74], [-3.95, 7.77, 40.95], [-3.3, 5.6, 39.63], [-3.92, 7.79, 36.47], [-1.76, 7.14, 35.12], [-2.7, 3.26, 32.32], [-4.05, 7.84, 30.89], [-1.72, 7.17, 53.66], [0.45, 6.52, 52.33], [0.44, 6.52, 49.55], [-5.49, 6.23, 48.22], [0.46, 6.54, 45.06], [-4.89, 4.01, 43.74], [-4.89, 4.01, 40.95], [0.46, 6.54, 39.63], [-4.86, 4.03, 36.47], [-2.7, 3.37, 35.14], [1.21, 4.3, 32.44], [-4.91, 4.04, 31.04], [1.1, 4.35, 53.66], [3.27, 3.7, 52.33], [3.26, 3.7, 49.55], [-2.67, 3.41, 48.22], [3.29, 3.72, 45.06], [-2.07, 1.18, 43.74], [-2.07, 1.19, 40.95], [3.28, 3.72, 39.63], [-2.04, 1.21, 36.47], [0.12, 0.56, 35.17], [-5.54, 6.25, 32.39], [-1.96, 1.11, 30.91], [0.16, 0.59, 53.66], [-7.08, 4.64, 52.33], [-7.08, 4.64, 49.55], [1.09, 4.35, 48.22], [-7.06, 4.66, 45.06], [1.7, 2.13, 43.74], [1.69, 2.13, 40.95], [-7.06, 4.66, 39.63], [1.72, 2.15, 36.47], [-5.51, 6.2, 35.16], [-1.84, 7.08, 32.26], [1.74, 2.18, 30.99]], "relaxed_positions_A": [[-4.21, 6.71, 6.82], [-1.82, 7.5, 6.85], [-4.28, 9.04, 7.55], [-1.85, 5.18, 7.7], [-2.86, 7.62, 9.03], [-0.42, 6.64, 9.04], [-2.75, 5.13, 9.91], [-5.25, 4.15, 10.05], [-4.15, 6.49, 11.27], [-1.93, 7.47, 11.43], [-4.29, 8.99, 12.25], [-1.79, 5.27, 12.4], [-2.92, 7.62, 13.62], [-0.41, 6.64, 13.77], [-2.76, 5.11, 14.6], [-5.27, 4.14, 14.75], [-4.14, 6.49, 15.97], [-1.94, 7.46, 16.12], [-4.29, 8.99, 16.95], [-1.79, 5.27, 17.1], [-2.92, 7.62, 18.32], [-0.41, 6.64, 18.47], [-2.76, 5.11, 19.3], [-5.27, 4.14, 19.45], [-4.14, 6.49, 20.67], [-1.94, 7.46, 20.82], [-4.29, 8.99, 21.65], [-1.79, 5.27, 21.8], [-2.92, 7.62, 23.02], [-0.41, 6.64, 23.17], [-2.77, 5.11, 24.0], [-5.26, 4.14, 24.13], [-4.16, 6.49, 25.35], [-1.96, 7.49, 25.49], [-4.27, 9.01, 26.42], [-1.82, 5.28, 26.36], [-2.85, 7.53, 27.67], [-0.45, 6.7, 27.92], [-2.94, 5.17, 28.49], [-5.23, 4.36, 28.72], [0.49, 2.01, 6.82], [-6.52, 7.5, 6.85], [0.42, 4.34, 7.55], [-6.55, 5.18, 7.7], [1.84, 2.91, 9.03], [-5.13, 6.64, 9.04], [-7.45, 5.13, 9.91], [-5.25, 8.85, 10.05], [0.55, 1.79, 11.27], [-6.64, 7.47, 11.43], [0.41, 4.29, 12.25], [-6.49, 5.27, 12.4], [1.79, 2.92, 13.62], [-5.11, 6.64, 13.77], [-7.46, 5.11, 14.6], [4.14, 4.14, 14.75], [0.56, 1.79, 15.97], [2.76, 2.76, 16.12], [0.41, 4.29, 16.95], [-6.49, 5.27, 17.1], [1.79, 2.92, 18.32], [-5.11, 6.64, 18.47], [-7.46, 5.11, 19.3], [4.14, 4.14, 19.45], [0.56, 1.79, 20.67], [2.76, 2.76, 20.82], [0.41, 4.29, 21.65], [-6.49, 5.27, 21.8], [1.79, 2.92, 23.02], [-5.11, 6.64, 23.17], [-7.48, 5.12, 24.01], [4.15, 4.14, 24.15], [0.54, 1.81, 25.36], [2.74, 2.81, 25.53], [0.4, 4.27, 26.38], [-6.52, 5.29, 26.39], [1.81, 2.86, 27.73], [-5.14, 6.68, 27.9], [-7.55, 5.15, 28.57], [-5.12, 8.98, 28.78], [0.49, 6.71, 6.82], [-1.82, 2.8, 6.85], [-4.28, 4.34, 7.55], [2.85, 5.18, 7.7], [-2.86, 2.91, 9.03], [-0.42, 1.94, 9.04], [1.95, 5.13, 9.91], [-0.55, 4.15, 10.05], [0.55, 6.49, 11.27], [-1.93, 2.77, 11.43], [-4.29, 4.29, 12.25], [2.92, 5.27, 12.4], [-2.92, 2.92, 13.62], [-0.41, 1.94, 13.77], [1.94, 5.11, 14.6], [-0.56, 4.14, 14.75], [0.56, 6.49, 15.97], [-1.94, 2.76, 16.12], [-4.29, 4.29, 16.95], [2.92, 5.27, 17.1], [-2.92, 2.92, 18.32], [-0.41, 1.94, 18.47], [1.94, 5.11, 19.3], [-0.56, 4.14, 19.45], [0.56, 6.49, 20.67], [-1.94, 2.76, 20.82], [-4.29, 4.29, 21.65], [2.92, 5.27, 21.8], [-2.92, 2.92, 23.02], [-0.41, 1.94, 23.17], [1.95, 5.11, 24.01], [-0.55, 4.13, 24.12], [0.56, 6.48, 25.35], [-1.95, 2.79, 25.51], [-4.29, 4.29, 26.38], [2.92, 5.28, 26.46], [-2.88, 2.83, 27.69], [-0.43, 1.99, 27.96], [1.68, 5.19, 28.52], [-0.61, 4.4, 28.72], [-2.67, 3.36, 53.78], [-0.5, 2.71, 52.45], [-0.51, 2.71, 49.67], [-1.74, 7.12, 48.34], [-0.48, 2.73, 45.19], [-1.13, 4.9, 43.86], [-1.13, 4.9, 41.08], [-0.48, 2.73, 39.75], [-1.11, 4.92, 36.59], [1.06, 4.27, 35.3], [0.17, 0.51, 32.54], [-1.03, 4.83, 31.15], [-5.49, 6.18, 53.78], [-3.32, 5.53, 52.45], [-3.33, 5.53, 49.67], [0.14, 0.54, 48.34], [-3.3, 5.55, 45.19], [-3.95, 7.72, 43.86], [-3.96, 7.72, 41.08], [-3.3, 5.55, 39.75], [-3.93, 7.74, 36.59], [-1.77, 7.09, 35.22], [-2.7, 3.23, 32.42], [-4.08, 7.82, 31.0], [-1.73, 7.12, 53.78], [0.44, 6.47, 52.45], [0.43, 6.47, 49.67], [-5.5, 6.18, 48.34], [0.46, 6.49, 45.19], [-4.89, 3.96, 43.86], [-4.9, 3.96, 41.08], [0.46, 6.49, 39.75], [-4.87, 3.98, 36.59], [-2.7, 3.33, 35.24], [1.14, 4.29, 32.55], [-4.91, 4.02, 31.15], [1.09, 4.3, 53.78], [3.26, 3.65, 52.45], [3.25, 3.65, 49.67], [-2.68, 3.36, 48.34], [3.28, 3.67, 45.19], [-2.07, 1.14, 43.86], [-2.08, 1.14, 41.08], [3.28, 3.67, 39.75], [-2.05, 1.16, 36.59], [0.12, 0.51, 35.29], [-5.55, 6.22, 32.51], [-1.97, 1.07, 31.04], [0.15, 0.54, 53.78], [-7.08, 4.59, 52.45], [-7.09, 4.59, 49.67], [1.08, 4.3, 48.34], [-7.06, 4.61, 45.19], [1.69, 2.08, 43.86], [1.69, 2.08, 41.08], [-7.06, 4.61, 39.75], [1.71, 2.1, 36.59], [-5.52, 6.15, 35.27], [-1.87, 7.08, 32.36], [1.7, 2.12, 31.18]], "largest_force_eV_per_A": 0.075}, "notes_on_the_results": {"warnings": ["Alone, the slab of RuSi has states deep in its gap, as a face that isn't fully reconstructed does. Its bare levels, the dipole and the work may therefore be far from a real surface's, and so may the line-up where the crystals hardly bond.", "In r²SCAN's narrower gaps the two crystals' bands overlap, so charge that passes between them may make the offsets too small."]}, "run_times": ["structure search with the learned potential PET-MAD and D3 (180 atoms): 289 s on 16 vCPUs (AMD EPYC).", "r²SCAN+rVV10 potentials and edges of a bulk crystal in our DFT code, 2 runs (4 to 8 atoms): 6 to 8 s each on 16 vCPUs (AMD EPYC, Intel Xeon).", "HSE06 band edges of a bulk crystal in our DFT code, 2 runs (4 to 8 atoms): 9 to 13 s each on 16 vCPUs (AMD EPYC).", "r²SCAN+rVV10 relaxation of a slab in our DFT code, 3 runs (60 to 180 atoms): 63 to 842 s each on 16 vCPUs (Intel Xeon).", "r²SCAN+rVV10 single point of a slab in our DFT code, 3 runs (60 to 180 atoms): 45 to 1,027 s each on 16 vCPUs (AMD EPYC, Intel Xeon)."]}